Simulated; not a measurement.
{"formula": "RbAcPd6O8", "space_group": "Pm-3", "property": "orbital make-up of the electronic states", "method": {"name": "r²SCAN, with Löwdin's projections of the states", "program": "our DFT code", "known_error": "In our tests on 61 crystals, our DFT code and VASP agreed within 0.05 eV on a centre and 1 point on a share nine times in ten, but another choice of orbitals often changes a share by 10 to 60% of itself, and typically moves a centre by 0.1 eV, or by 0.3 for an early metal's d and 0.7 for a metal's p."}, "notes": ["Our DFT code projects the states on free atoms' orbitals, made orthogonal by Löwdin's method, and our own script averages over energy, so counts and shares are approximate.", "A shell's centre is the mean energy of the middle 80% of its filled states, over all its element's atoms, and its marks are the means around their 10% and 90% points. Its count includes its share of the bonds, so a formally empty shell has one too.", "What a shell has below the lowest energy that is counted, as in the 2s bands of N, O and F, is left out, so its count can be short.", "Energies are from the Fermi level, and states are counted down to −12 eV, or −17 for Rb 4p. A shell may have gaps between its marks, so its centre is a mean and needn't be a level. Weight in a distant band can pull a mark far out, and the centre too.", "Densities of states are of both spins, and are converged to about 5%, except beside narrow peaks and in dips. Those at the Fermi level are averaged over about 0.1 eV, so beside a steep edge they take in its tail.", "The empty d shell of Rb isn't projected on, though those of Ca, Sr and Ba are. So the other atoms' figures take in part of that weight, and can read up to about a fifth higher than they would beside one of those three.", "The rest of the states lies in shells that aren't named, such as most elements' outer s, or in no orbital, as between the atoms. Most metals' empty p shells aren't projected on, so their neighbours' counts and shares take in part of that weight.", "The d shell of Ac is wide enough to take in part of the neighbours' states, so its weight in the filled states and at the Fermi level can be too high.", "The f shell of Ac is empty in the free atom, so its count is mixed in from other states, and its weight in the filled states and at the Fermi level depends much on the projection.", "These states are calculated without spin–orbit coupling, which would split Rb 4p."], "caution": "The crystal's structure or ground state is in some doubt; see the notes after the results.", "structure": {"cell": {"a": 5.94}, "sites": [["Rb", "1a", 0, 0, 0], ["Ac", "1b", 0.5, 0.5, 0.5], ["Pd", "6f", 0.2471, 0, 0.5], ["O", "8i", 0.2553, 0.2553, 0.2553]], "relaxed_in": "r²SCAN", "starting_structure": "a guess, made by putting other elements into a known structure and scaling its cell"}, "values": {"filled_shells": {"Rb 4p": {"electrons_per_atom": 5.9, "centre_eV": -8.93, "lower_mark_eV": -9.2, "upper_mark_eV": -5.5}, "Ac 6d": {"electrons_per_atom": 1.2, "centre_eV": -4.34, "lower_mark_eV": -6.4, "upper_mark_eV": -1.6}, "Ac 5f": {"electrons_per_atom": 0.6, "centre_eV": -3.61, "lower_mark_eV": -6.2, "upper_mark_eV": -1.0}, "Pd 4d": {"electrons_per_atom": 8.6, "centre_eV": -2.67, "lower_mark_eV": -5.6, "upper_mark_eV": -0.9}, "O 2p": {"electrons_per_atom": 4.8, "centre_eV": -3.99, "lower_mark_eV": -6.2, "upper_mark_eV": -1.1}}, "states_at_the_fermi_level_per_eV_per_atom": 0.16, "mean_states_per_eV_per_atom_in_ranges_from_the_fermi_level": {"−1.5 to 0 eV": 0.82, "−0.3 to 0 eV": 0.22, "0 to 0.3 eV": 0.12, "0 to 1.5 eV": 0.27}, "shares_at_the_fermi_level_percent": {"Pd 4d": 74, "O 2p": 19, "Ac 5f": 1, "the rest": 6}, "states_at_the_fermi_level_per_eV_per_atom_of_its_element": {"Ac 6d": 0.005, "Ac 5f": 0.015, "Pd 4d": 0.32, "O 2p": 0.062}}, "ground_state": {"method": "r²SCAN", "program": "our DFT code", "energy_above_hull_meV_per_atom": 62, "magnetic_order": "none"}, "notes_on_the_results": {"notes": ["Within 1.5 eV of the Fermi level the density of states, per eV and atom and averaged over about 0.1 eV, is highest (1.42) at −1.45 eV. Within 1.5 eV of the Fermi level it is lowest (0.095) at +0.20 eV.", "The remaining notes are on the crystal's structure and ground state.", "The ground state's bands, in r²SCAN, touch or overlap only slightly, and that functional can close a real gap."]}, "run_times": {"this_property": ["Our DFT code, r²SCAN single point with density of states (16 atoms, 6×6×6 k-mesh, 11×11×11 k-mesh for the density of states): 29 s on 16 vCPUs (Intel Xeon)."]}}